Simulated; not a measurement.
{"material": "amorphous Si₅₀La₄₁Mg₉ oxide", "family": "silicate, aluminate and oxynitride glasses", "design": {"Al": 0, "Mg": 9, "Sr": 0, "La": 41, "Y": 0, "Sc": 0, "Ta": 0, "Ti": 0, "nitrogen": 0}, "nominal_atomic_percent": {"Si": 18.48, "La": 15.16, "Mg": 3.33, "O": 63.03}, "method": "One small cell of this glass, which a learned potential quenched from the melt. r²SCAN in the DFT code relaxed the atoms without spin, in a cell whose volume the potential had set, and HSE06 was run on the result. A gap lies between a cell's highest filled and lowest empty levels at Γ, so tail and defect states count. The formation energy is from the elements' crystals and O₂ and N₂ molecules, with no correction. The quench is many orders of magnitude faster than any real melt's, and the glass has no hydrogen or pores, so a deposited film may be denser or lighter. This composition may crystallise or unmix when it is really melted.", "check_against_measurements": "None of these values has been checked against measurements.", "atoms_in_the_cell": {"La": 12, "Mg": 2, "O": 50, "Si": 15}, "shows_crystalline_order": false, "formation_energy_ev_per_atom": -3.284, "r2scan_gap_ev": 4.43, "hse06_gap_ev": 5.727, "relaxation": {"converged": true, "steps": 12, "energy_change_ev": -0.138, "largest_force_left_ev_per_angstrom": 0.04}, "structure_from_the_learned_potential": {"cubic_cell_side_angstrom": 10.464, "positions_angstrom": {"La": [[6.652, 8.67, 9.022], [5.266, 3.625, 7.324], [2.714, 7.823, 7.264], [9.834, 4.682, 4.676], [1.561, 0.882, 2.393], [4.912, 8.273, 2.355], [9.177, 8.926, 4.81], [2.992, 4.55, 3.17], [1.541, 4.275, 8.555], [6.434, 0.836, 4.921], [6.459, 4.183, 0.973], [10.084, 9.24, 9.884]], "Mg": [[10.059, 4.044, 0.888], [3.506, 2.499, 0.168]], "O": [[6.068, 5.869, 5.369], [8.606, 5.335, 0.982], [0.747, 6.379, 7.728], [2.729, 6.559, 9.7], [8.928, 5.068, 7.455], [9.878, 0.119, 1.351], [5.332, 4.408, 3.14], [0.693, 8.85, 3.366], [5.255, 1.116, 7.08], [1.171, 3.286, 4.04], [3.847, 5.475, 7.853], [9.869, 2.542, 2.137], [9.539, 6.769, 5.688], [6.636, 8.528, 4.75], [7.089, 3.953, 9.048], [3.433, 2.35, 8.496], [8.332, 7.917, 0.231], [8.498, 2.44, 7.48], [5.295, 1.943, 0.574], [6.627, 6.731, 1.914], [6.345, 3.256, 5.311], [0.854, 9.076, 6.237], [8.906, 7.799, 8.061], [5.243, 7.95, 6.996], [3.254, 6.493, 1.762], [0.79, 3.461, 6.558], [3.298, 3.197, 5.594], [8.254, 0.124, 6.301], [8.563, 0.605, 3.634], [6.166, 9.756, 0.65], [0.071, 0.69, 7.636], [4.155, 7.573, 4.619], [1.381, 4.864, 0.61], [8.334, 0.096, 8.927], [5.477, 0.392, 2.852], [1.376, 1.139, 5.307], [0.879, 6.074, 3.391], [4.301, 4.413, 10.206], [3.186, 9.452, 1.205], [2.095, 0.951, 10.45], [9.181, 7.333, 2.665], [2.747, 0.095, 7.137], [7.509, 1.565, 1.462], [4.178, 10.271, 9.19], [1.912, 9.021, 9.265], [2.869, 2.641, 2.014], [0.845, 7.421, 1.068], [5.414, 6.818, 9.748], [7.846, 4.619, 3.672], [9.841, 3.618, 9.444]], "Si": [[8.862, 0.848, 7.608], [6.049, 0.748, 1.346], [8.948, 1.197, 2.158], [1.762, 2.767, 5.459], [3.926, 0.888, 7.96], [8.163, 6.844, 1.426], [8.582, 3.78, 8.44], [6.398, 4.588, 4.35], [5.558, 7.495, 5.453], [2.046, 6.347, 0.715], [9.633, 6.584, 7.308], [0.391, 7.441, 2.681], [2.847, 9.992, 10.188], [1.205, 0.126, 6.586], [4.214, 5.834, 9.428]]}}, "structure_relaxed_by_dft": {"cubic_cell_side_angstrom": 10.464, "positions_angstrom": {"La": [[6.652, 8.724, 8.927], [5.318, 3.655, 7.352], [2.729, 7.869, 7.393], [9.766, 4.539, 4.613], [1.615, 1.01, 2.434], [4.926, 8.235, 2.233], [9.174, 8.858, 4.862], [2.986, 4.628, 3.235], [1.522, 4.283, 8.533], [6.463, 0.799, 4.918], [6.526, 4.104, 1.084], [10.063, 9.256, 9.944]], "Mg": [[10.082, 4.021, 0.904], [3.558, 2.552, 0.193]], "O": [[6.102, 5.841, 5.396], [8.648, 5.303, 0.947], [0.716, 6.395, 7.749], [2.634, 6.51, 9.691], [8.919, 5.052, 7.47], [9.924, 0.158, 1.387], [5.281, 4.394, 3.189], [0.642, 8.717, 3.424], [5.272, 1.122, 7.116], [1.226, 3.254, 4.043], [3.867, 5.493, 7.882], [9.845, 2.58, 2.215], [9.594, 6.655, 5.628], [6.677, 8.494, 4.722], [7.108, 3.959, 9.075], [3.497, 2.409, 8.55], [8.313, 7.851, 0.113], [8.501, 2.445, 7.483], [5.309, 1.929, 0.596], [6.601, 6.63, 1.769], [6.378, 3.232, 5.323], [0.919, 9.09, 6.281], [8.853, 7.826, 7.884], [5.176, 7.984, 6.885], [3.186, 6.493, 1.755], [0.761, 3.46, 6.542], [3.298, 3.214, 5.672], [8.277, 0.109, 6.333], [8.595, 0.607, 3.669], [6.215, 9.764, 0.603], [0.091, 0.713, 7.657], [4.238, 7.448, 4.443], [1.375, 4.815, 0.591], [8.369, 0.136, 8.959], [5.535, 0.357, 2.845], [1.397, 1.142, 5.339], [0.738, 5.939, 3.263], [4.397, 4.503, 10.261], [3.175, 9.526, 1.241], [2.114, 1.031, 0.019], [9.084, 7.368, 2.596], [2.76, 0.155, 7.197], [7.539, 1.566, 1.481], [4.184, 10.315, 9.233], [1.914, 9.075, 9.323], [2.906, 2.723, 2.019], [0.773, 7.391, 1.043], [5.194, 7.083, 9.714], [7.783, 4.558, 3.578], [9.854, 3.58, 9.454]], "Si": [[8.884, 0.863, 7.62], [6.084, 0.731, 1.336], [8.967, 1.202, 2.2], [1.773, 2.77, 5.484], [3.952, 0.935, 8.01], [8.144, 6.801, 1.334], [8.59, 3.774, 8.464], [6.38, 4.562, 4.358], [5.566, 7.472, 5.376], [1.979, 6.316, 0.721], [9.615, 6.559, 7.256], [0.288, 7.374, 2.652], [2.846, 10.064, 10.23], [1.229, 0.147, 6.626], [4.183, 5.889, 9.46]]}}, "run_times": ["a learned potential's quench at 7 K/ps in LAMMPS, 4 melts to a run, 4 runs (397 to 403 atoms): 4,002 to 4,030 s each on 4 vCPUs (AMD EPYC).", "a learned potential's quench of 6 small cells in LAMMPS (81 atoms): 322 s on 4 vCPUs (AMD EPYC).", "r²SCAN relaxation, 6 runs (78 to 81 atoms): 43 to 91 s each on 16 vCPUs (Intel Xeon).", "r²SCAN single point, 6 runs (78 to 81 atoms): 7 to 26 s each on 16 vCPUs (Intel Xeon).", "HSE06 single point, 6 runs (78 to 81 atoms): 20 to 28 s each on 16 vCPUs (Intel Xeon)."]}